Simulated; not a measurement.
{"title": "In dissolved in NbO-type WN", "series": ["Guests in NbO-type WN, between the sites", "Guests in NbO-type WN, on the N site", "Guests in NbO-type WN, on the W site", "In in conducting nitrides, between the sites", "In in conducting nitrides, on a metal's site", "In in conducting nitrides, on a non-metal's site"], "method": "Plane-wave PAW DFT in our DFT code, in a neutral periodic cell of the ideal crystal, of fixed size, at 0 K, with no zero-point energy or spin–orbit coupling. The learned potential PET-OMat-S 1.0 proposed starting structures, and gives none of the values. r²SCAN relaxed them with quicker settings: a 2×2×2 k-mesh, a smearing of 0.2 eV, coarser grids, larger cores for a host's late metals, and plane waves that fade out around 390 eV. r²SCAN's energies are single points at those structures, on a 6×6×6 mesh (interpolated from a coarser one) with that cutoff at 510 eV and a search for lower electronic and magnetic states, and are extrapolated from a smearing of 0.1 eV to none. PBEsol, RPBE and optB86b-vdW gave single points on the coarse mesh, with spin only where r²SCAN has moments and with those structures stretched to each one's own lattice, and take r²SCAN's correction for the mesh.", "definitions": "A solution energy is that of putting one guest atom in the crystal, and is positive where that costs energy. The guest comes from body-centred tetragonal In. A removed host atom goes to a reservoir at either of two limits. Each is where the host meets that pure element (body-centred cubic W; N₂ gas) or, if that comes first, where the other element's vacancies cost nothing. Each method has its own limits, which are named as in r²SCAN. These are outer bounds, which ignore antisites, the host's other compounds and any that the guest would form. A relaxation volume is by how much the defect would swell a free crystal, from the cell's pressure. The strain energy is roughly what that swelling would take off the solution energy, and hasn't been taken off. A route's highest saddle includes the making of any vacancy, and so is its activation energy in equilibrium, along its easiest direction. Routes and sites that aren't listed aren't compared, and may be lower.", "known_errors": "These solution energies haven't been checked against measurements. Interstitials' barriers in compounds haven't been checked against measurements. In tests, a final mesh 1.6 times as dense moved 9 solution energies by 0.03 eV on average (0.9% of their size, and 0.06 eV at most). Cells of twice the size moved 15 solution energies by 0.05 eV on average (1.4% of their size, and 0.19 eV at most). VASP in our DFT code's place moved 9 solution energies by 0.01 eV on average (0.3% of their size, and 0.03 eV at most).", "host": {"name": "NbO-type WN", "structure": "NbO type, which is rock salt with ordered vacancies on a quarter of both sites", "space_group": "Pm-3m (221)", "r²SCAN lattice constants, Å": [4.101, 4.101, 4.101], "r²SCAN bulk modulus, GPa": 371, "supercell": "96 sites, at least 11.6 Å from their images", "formation energy, eV per atom": {"r²SCAN": -0.48, "PBEsol": -0.55, "RPBE": -0.24, "optB86b-vdW": -0.54}, "r²SCAN mean Bader charges, e": {"W": 1.51, "N": -1.51}, "r²SCAN chemical potentials, in eV from the pure elements'": {"W-rich": {"W": 0.0, "N": -0.96}, "N-rich": {"W": -0.96, "N": 0.0}}}, "sites": {"on the W site": {"solution energy, eV": {"against pure W": {"r²SCAN": 3.83, "PBEsol": 3.98, "RPBE": 3.96, "optB86b-vdW": 3.96}, "W-rich": {"r²SCAN": 3.83, "PBEsol": 3.98, "RPBE": 3.96, "optB86b-vdW": 3.96}, "N-rich": {"r²SCAN": 2.87, "PBEsol": 2.88, "RPBE": 3.49, "optB86b-vdW": 2.88}}, "agreement": "r²SCAN, PBEsol, RPBE and optB86b-vdW put its value against pure W from 3.83 to 3.98 eV, a spread of 4% of r²SCAN's value.", "in r²SCAN": {"guest's nearest atoms' distances, Å": {"N": [2.16, 2.16, 2.17, 2.17]}, "guest's Bader charge, e": 1.33, "guest's Bader volume, Å³": 11.9, "guest's moment, μB": 0.0, "relaxation volume, Å³": 4.5, "those distances in the perfect crystal, Å": {"N": [2.05, 2.05, 2.05, 2.05]}, "guest's distance from the site, Å": 0.0, "largest move of a host atom, Å": 0.12, "strain energy of the fixed cell, eV": 0.02, "atoms around the guest (x y z from it, Å)": "N 2.16 0.00 0.00; N -2.16 0.00 0.00; N 0.00 0.00 2.17; N 0.00 0.00 -2.17; W -2.10 2.03 0.00; W 2.10 -2.04 0.00; W 2.10 2.04 0.00; W -2.10 -2.04 0.00; W 0.00 2.04 2.10; W 0.00 2.04 -2.10; W 0.00 -2.05 -2.10; W 0.00 -2.05 2.10"}}, "on the N site": {"solution energy, eV": {"against pure N": {"r²SCAN": 5.57, "PBEsol": 5.6, "RPBE": 5.25, "optB86b-vdW": 5.7}, "W-rich": {"r²SCAN": 4.62, "PBEsol": 4.5, "RPBE": 4.78, "optB86b-vdW": 4.61}, "N-rich": {"r²SCAN": 5.57, "PBEsol": 5.6, "RPBE": 5.25, "optB86b-vdW": 5.7}}, "agreement": "r²SCAN, PBEsol, RPBE and optB86b-vdW put its value against pure N from 5.25 to 5.70 eV, a spread of 8% of r²SCAN's value.", "in r²SCAN": {"guest's nearest atoms' distances, Å": {"N": [2.2, 2.2, 2.2, 2.2, 2.54], "W": [2.75, 2.75, 2.75, 2.75]}, "guest's Bader charge, e": 0.93, "guest's Bader volume, Å³": 13.0, "guest's moment, μB": 0.0, "relaxation volume, Å³": 13.0, "those distances in the perfect crystal, Å": {"W": [2.05, 2.05, 2.05, 2.05]}, "guest's distance from the site, Å": 1.51, "largest move of a host atom, Å": 0.21, "strain energy of the fixed cell, eV": 0.18, "atoms around the guest (x y z from it, Å)": "N 2.13 0.00 -0.55; N 0.00 2.13 -0.55; N -2.13 0.00 -0.55; N 0.00 -2.13 -0.55; N 0.00 0.00 -2.54; W 0.00 2.25 1.59; W 2.25 0.00 1.59; W 0.00 -2.25 1.59; W -2.25 0.00 1.59; W 2.12 2.12 -0.52; W 2.12 -2.12 -0.52; W -2.12 2.12 -0.52; W -2.12 -2.12 -0.52; W 0.00 2.08 -2.63; W 0.00 -2.08 -2.63; W 2.08 0.00 -2.63; W -2.08 0.00 -2.63"}}, "added, as an interstitial": {"solution energy, eV": {"r²SCAN": 4.4, "PBEsol": 4.13, "RPBE": 4.62, "optB86b-vdW": 4.25}, "agreement": "r²SCAN, PBEsol, RPBE and optB86b-vdW put it from 4.13 to 4.62 eV, a spread of 11% of r²SCAN's value.", "in r²SCAN": {"form": "The guest is on a site of W, 0.06 Å from its centre. An atom of W (3.2 Å from the guest) lies off the sites, 2.12 Å from an atom of N.", "guest's nearest atoms' distances, Å": {"N": [2.13, 2.13, 2.2, 2.2]}, "guest's Bader charge, e": 1.31, "guest's Bader volume, Å³": 12.0, "guest's moment, μB": 0.0, "relaxation volume, Å³": 13.0, "atoms around the guest (x y z from it, Å)": "N -0.06 2.13 0.00; N 2.13 -0.06 0.00; N -2.19 -0.15 0.00; N -0.15 -2.19 0.00; W 2.05 -0.04 -2.04; W -0.04 2.05 -2.04; W 2.05 -0.04 2.04; W -0.04 2.05 2.04; W 0.00 -2.14 -2.11; W -2.14 0.00 -2.11; W -2.14 0.00 2.11; W 0.00 -2.14 2.11; W -2.28 -2.28 0.00; N 2.01 2.01 -2.05; N 2.01 2.01 2.05", "strain energy of the fixed cell, eV": 0.18}}}, "compared": {"W-rich": {"lowest of these sites": {"r²SCAN": "W site", "PBEsol": "W site", "RPBE": "W site", "optB86b-vdW": "W site"}, "each route's highest saddle over the guest on its lowest site, eV": {"as an interstitial": {"r²SCAN": 6.23, "PBEsol": 5.85, "RPBE": 5.94, "optB86b-vdW": 5.73}}}, "N-rich": {"lowest of these sites": {"r²SCAN": "W site", "PBEsol": "W site", "RPBE": "W site", "optB86b-vdW": "W site"}, "each route's highest saddle over the guest on its lowest site, eV": {"as an interstitial": {"r²SCAN": 7.19, "PBEsol": 6.94, "RPBE": 6.41, "optB86b-vdW": 6.81}}}}, "run_times": ["r²SCAN relaxation of the perfect supercell, in our DFT code (96 atoms): 46 s on 16 vCPUs (AMD EPYC).", "r²SCAN single points at the full cutoff, on the fine mesh with a search for lower electronic states, and on the coarse mesh, in our DFT code (96 atoms): 579 s on 16 vCPUs (AMD EPYC).", "single points in PBEsol, RPBE, optB86b-vdW, in our DFT code (96 atoms): 85 s on 8 vCPUs (AMD EPYC).", "relaxations of a reference crystal or molecule in each functional, in our DFT code, 8 runs (1 to 6 atoms): 8 to 19 s each on 8 vCPUs (AMD EPYC).", "a search for single sites' forms with the learned potential PET-OMat-S 1.0, which only proposes structures, 2 runs (96 atoms): 55 to 83 s each on 4 vCPUs (AMD EPYC, Intel Xeon).", "r²SCAN relaxations of one site, in our DFT code, 2 runs (96 atoms): 46 to 123 s each on 8 vCPUs (AMD EPYC).", "r²SCAN single points at the full cutoff, on the fine mesh with a search for lower electronic states, and on the coarse mesh, in our DFT code, 6 runs (96 to 97 atoms): 36 to 47 s each on one H100.", "single points in PBEsol, RPBE, optB86b-vdW, in our DFT code, 3 runs (96 to 97 atoms): 10 to 26 s each on one H100.", "a search for forms and paths with the learned potential PET-OMat-S 1.0, which only proposes structures, 2 runs (97 atoms): 1,284 to 2,106 s each on 8 vCPUs (AMD EPYC, Intel Xeon).", "a stretch of the search for the lowest path, which is many r²SCAN relaxations and elastic bands, in our DFT code, 2 runs (97 atoms): 88 to 239 s each on one H100.", "a search for forms and paths with the learned potential PET-MAD-S 1.6, which only proposes structures (97 atoms): 5,348 s on 8 vCPUs (Intel Xeon)."]}